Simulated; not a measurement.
{"formula": "Rb5LaMo4O16", "space_group": "P2/m", "property": "orbital make-up of the electronic states", "method": {"name": "r²SCAN, with Löwdin's projections of the states", "program": "our DFT code", "known_error": "In our tests on 61 crystals, our DFT code and VASP agreed within 0.05 eV on a centre and 1 point on a share nine times in ten, but another choice of orbitals often changes a share by 10 to 60% of itself, and typically moves a centre by 0.1 eV, or by 0.3 for an early metal's d and 0.7 for a metal's p."}, "notes": ["Our DFT code projects the states on free atoms' orbitals, made orthogonal by Löwdin's method, and our own script averages over energy, so counts and shares are approximate.", "A shell's centre is the mean energy of the middle 80% of its filled states, over all its element's atoms, and its marks are the means around their 10% and 90% points. Its count includes its share of the bonds, so a formally empty shell has one too.", "What a shell has below the lowest energy that is counted, as in the 2s bands of N, O and F, is left out, so its count can be short.", "Energies are from the valence-band top, and states are counted down to −12 eV, or −17 for Rb 4p. A shell may have gaps between its marks, so its centre is a mean and needn't be a level. Weight in a distant band can pull a mark far out, and the centre too.", "The shares of the highest filled and the lowest empty state are means over any states that are degenerate with them. Those within 0.3 eV can differ, since a flatter band nearby can outweigh that state.", "The rest of the states lies in shells that aren't named, such as most elements' outer s, or in no orbital, as between the atoms. Most metals' empty p shells aren't projected on, so their neighbours' counts and shares take in part of that weight.", "The d shell of La is wide enough to take in part of the neighbours' states, so its weight in the filled states can be too high.", "The f shell of La is empty in the free atom, so its count is mixed in from other states, and its weight in the filled states depends much on the projection.", "r²SCAN puts the empty f levels of La too low, so their share of the lowest empty states can be too high.", "These states are calculated without spin–orbit coupling, which would split Rb 4p.", "The remaining notes are on the crystal's structure and ground state.", "In a wide-gap oxide of Ti, V, Nb, Ta, Mo or W, the gap in r²SCAN is typically 0 to 15% below the measured edge of absorption, by our tests."], "structure": {"cell": {"a": 8.11, "b": 6.185, "c": 9.95, "beta": 107.6}, "sites": [["Rb", "1a", 0, 0, 0], ["Rb", "2m", 0.4147, 0, 0.8104], ["Rb", "2n", 0.1391, 0.5, 0.7084], ["La", "1h", 0.5, 0.5, 0.5], ["Mo", "2m", 0.1951, 0, 0.4063], ["Mo", "2n", 0.292, 0.5, 0.0983], ["O", "2m", 0.0308, 0, 0.6641], ["O", "2m", 0.2837, 0, 0.2683], ["O", "2n", 0.1108, 0.5, 0.159], ["O", "2n", 0.4827, 0.5, 0.253], ["O", "4o", 0.275, 0.2399, 0.5078], ["O", "4o", 0.2912, 0.2715, 0.9932]], "relaxed_in": "r²SCAN", "starting_structure": "a guess, made by putting other elements into another crystal's structure, and relaxing or resizing it with learned potentials"}, "values": {"filled_shells": {"Rb 4p": {"electrons_per_atom": 6.0, "centre_eV": -8.21, "lower_mark_eV": -8.6, "upper_mark_eV": -7.8}, "La 5d": {"electrons_per_atom": 1.0, "centre_eV": -2.58, "lower_mark_eV": -4.0, "upper_mark_eV": -1.0}, "La 4f": {"electrons_per_atom": 0.2, "centre_eV": -1.5, "lower_mark_eV": -3.4, "upper_mark_eV": -0.5}, "Mo 4d": {"electrons_per_atom": 3.4, "centre_eV": -3.31, "lower_mark_eV": -3.9, "upper_mark_eV": -2.8}, "O 2p": {"electrons_per_atom": 4.8, "centre_eV": -1.64, "lower_mark_eV": -3.6, "upper_mark_eV": -0.3}}, "shares_within_0.3_eV_of_the_valence_band_top_percent": {"O 2p": 97, "the rest": 2}, "shares_within_0.3_eV_of_the_conduction_band_bottom_percent": {"Mo 4d": 53, "O 2p": 33, "La 5d": 4, "La 4f": 4, "the rest": 6}, "shares_of_the_highest_filled_state_percent": {"O 2p": 99, "the rest": 1}, "shares_of_the_lowest_empty_state_percent": {"Mo 4d": 52, "O 2p": 30, "La 5d": 11, "the rest": 7}}, "ground_state": {"method": "r²SCAN", "program": "our DFT code", "energy_above_hull_meV_per_atom": 0, "magnetic_order": "none"}, "notes_on_the_results": {"notes": ["The highest energy at which Rb 4p holds most of the states is −7.66 eV, and the next band begins 3.55 eV above that."]}, "run_times": {"this_property": ["Our DFT code, r²SCAN single point with density of states (26 atoms, 48 k-points, 378-point k-mesh for the density of states): 67 s on 16 vCPUs (Intel Xeon)."]}}